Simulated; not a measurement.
{"formula": "Al2SnS4", "space_group": "Cccm", "property": "band gap", "method": {"name": "HSE06, without phonons or spin–orbit coupling, but for the values that name the coupling", "program": "dft", "known_error": "In our tests on 150 semiconductors to which it gave 1 to 4 eV, HSE06 missed the measured gap by 0.3 eV on average, and was up to about 1 eV too narrow in ionic ones."}, "notes": ["The change that spin–orbit coupling makes to the gap is from HSE06 made self-consistent with it.", "In our tests on 16 gaps under 4 eV, HSE06 with the coupling was 0.2 eV narrower than measured on average, and it can be 1 eV narrower in an ionic crystal.", "Coordinates of k are in the reciprocal axes of the conventional cell."], "structure": {"cell": {"a": 5.939, "b": 10.338, "c": 10.358}, "sites": [["Al", "8l", 0.0013, 0.2622, 0], ["Sn", "4a", 0, 0, 0.25], ["S", "8k", 0.25, 0.25, 0.1651], ["S", "8l", 0.2312, 0.9141, 0]], "relaxed_in": "r²SCAN", "starting_structure": "a guess, made by putting other elements into another crystal's structure, and relaxing or resizing it with learned potentials"}, "values": {"band_gap_eV": 2.65, "gap_type": "direct", "valence_top_at": "zone-boundary point k = (0, 1, 0)", "conduction_bottom_at": "zone-boundary point k = (0, 1, 0)", "least_direct_gap_eV": 2.65, "band_gap_with_spin_orbit_eV": 2.57, "least_direct_gap_with_spin_orbit_eV": 2.57}, "ground_state": {"method": "r²SCAN", "program": "dft", "energy_above_hull_meV_per_atom": 38, "band_gap_eV": 2.26, "band_gap_with_spin_orbit_eV": 2.18, "magnetic_order": "none"}, "run_times": {"this_property": ["HSE06 single point with band energies, 2 runs (14 atoms): 14 s (18 k-points, bands at 1 k-point) and 22 s (32 k-points, bands at 2 k-points) on 16 vCPUs (AMD EPYC).", "HSE06+SOC single point with band energies (14 atoms, 18 k-points, bands at 1 k-point): 86 s on 16 vCPUs (AMD EPYC).", "Together these used 33 vCPU-minutes."]}}